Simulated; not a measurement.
{"formula": "Ag8BSe6", "space_group": "Pmn2_1", "property": "Bader charges", "method": {"name": "r²SCAN, with Bader's analysis of the density", "program": "our DFT code", "known_error": "In our tests on over 100 crystals, our DFT code's and VASP's mean charges of an element differed by 0.01 e in the median, and by about 0.3 e at most, in perchlorates, where our DFT code's match a calculation with all the electrons."}, "notes": ["Sites are numbered by element in the order of the structure's list, and are given only where an element's atoms differ by 0.05 e or more.", "A Bader charge is not an oxidation state: in a salt it's usually smaller, and in an alloy it also counts how the atoms share the space.", "Our own script averages the atoms' charges, and gives any maximum of the density on a bond between two like atoms of a non-metal or metalloid to those atoms.", "Electrons between the atoms, as in an electride, count as an atom's unless the density has a maximum there."], "values": {"mean_charges_e": {"Ag": 0.31, "B": 0.83, "Se": -0.55}, "charges_of_unlike_sites_e": {"Ag1": 0.34, "Ag2": 0.26, "Ag3": 0.31, "Ag4": 0.32, "Ag5": 0.3, "Se1": -0.51, "Se2": -0.57, "Se3": -0.51, "Se4": -0.56, "Se5": -0.57}, "mean_basin_volumes_Å3": {"Ag": 19.7, "B": 6.8, "Se": 24.8}}, "structure": {"cell": {"a": 7.765, "b": 7.625, "c": 10.59}, "sites": [["Ag", "2a", 0, 0.138, 0], ["Ag", "2a", 0, 0.2236, 0.4513], ["Ag", "4b", 0.1969, 0.5932, 0.8315], ["Ag", "4b", 0.1992, 0.6432, 0.127], ["Ag", "4b", 0.2028, 0.0351, 0.2336], ["B", "2a", 0, 0.7473, 0.4863], ["Se", "2a", 0, 0.3179, 0.2124], ["Se", "2a", 0, 0.5241, 0.6006], ["Se", "2a", 0, 0.797, 0.9665], ["Se", "2a", 0, 0.9624, 0.6044], ["Se", "4b", 0.2207, 0.7496, 0.3762]], "relaxed_in": "r²SCAN", "starting_structure": "a guess, made by putting other elements into another crystal's structure, and relaxing or resizing it with learned potentials"}, "ground_state": {"method": "r²SCAN", "program": "our DFT code", "energy_above_hull_meV_per_atom": 0, "magnetic_order": "none"}, "notes_on_the_results": {"notes": ["The remaining notes are on the crystal's structure and ground state.", "The ground state's Fermi level lies about 0.3 eV below a gap of about 0.4 eV, with 2 holes between them for every 30 atoms."]}, "run_times": {"this_property": ["Our DFT code, r²SCAN single point with Bader charges (30 atoms, 150 k-points): 1.8 min on 16 vCPUs (Intel Xeon)."]}}